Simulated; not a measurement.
{"title": "Diffusion of S through Ru₂Al₃, as an interstitial", "series": ["Light impurities in Ru₂Al₃, between the sites", "S in intermetallic compounds, between the sites"], "method": "Plane-wave PAW DFT in VASP 6.6.1, in a neutral periodic cell of the ideal crystal, of fixed size, with no spin–orbit coupling. The supercells have no spin, though PBEsol tested the guest's main structures for a moment. The learned potentials PET-MAD-S 1.6 and PET-OMat-S 1.0 proposed structures and shaped the optimiser's steps, and give none of the values. r²SCAN relaxed them with quicker settings: a coarse 2×2×2 k-mesh, a smearing of 0.2 eV, a cutoff of 400 eV, and softer PAW datasets, some with fewer semicore shells. Those also gave the guest's force constants, by central differences with the host held still. Its final energies are single points at 500 eV, with the recommended or harder datasets, on a 5×5×5 mesh in the coarse mesh's density (Harris's energy), extrapolated from a smearing of 0.1 eV to none. For those each structure was given any symmetry that it had within 0.1 Å, and stretched to those datasets' lattice, which was relaxed at 800 eV. r²SCAN+rVV10, PBEsol and RPBE gave single points at those structures on the coarse mesh, stretched to each one's own lattice (for r²SCAN+rVV10 only to first order, by the pressure), and take r²SCAN's correction for the mesh and its force constants. Each relaxed its own gases and elements.", "search": "Between them the potentials found 13 forms and tried 87 paths. r²SCAN's runs on those that could matter numbered 18 for single points, 1 for relaxations and 3 for searches for saddles. Each new saddle that converged was followed down to its ends. Twenty random cases were searched again, harder and from another seed but with the same potentials. They gave no path that was over 0.02 eV (1%) lower. The guest may push out a host atom that stays near, but the crystal has no other defect. In a real film, grain boundaries are often much faster than the lattice.", "definitions": "A migration barrier is the highest saddle of the lowest path found on which the guest can travel without end in those directions, over its lowest form. Directions are on the conventional cell's three axes. The diffusivity is a lone interstitial's, from harmonic transition-state theory for each hop found, summed over the crystal's network of them. It counts only the guest's own vibrations, and leaves out the host's, tunnelling, recrossing, expansion, melting and changes of phase. The theory fails where a barrier is under a few kT, and an error of 0.1 eV is 0.75 decades at 400 °C. The activation energy and D₀ are those of the tangent to ln D against 1/kT. The permeability is the interstitials' steady flux times a film's thickness, with 1 bar of each named gas on one side and no guest on the other. It assumes a dilute solution, surfaces in equilibrium with the gases, and that no compound of the guest forms, so under a reactive gas it's only a coefficient, to be scaled down to the guest's real activity. A relaxation volume is the defect's swelling of the crystal at a fixed shape: the rise in the cell's pressure times its volume, over the bulk modulus for an even scaling of the perfect crystal. A free crystal's can differ much where the crystal is anisotropic or its atoms shift under pressure, and a small one even in sign. The strain energy is roughly what the even swelling would release, and hasn't been taken off.", "known_errors": "We found no sound measurement for this sort of guest and host, so these values are unchecked. In tests, a still finer mesh moved barriers by up to 0.04 eV (3%) in eight cases, harder datasets at 600 eV by up to 0.01 eV (1%) in six, and a self-consistent density by as much in five. The fine mesh's own correction can be 0.2 eV (about 10%), so the path that the coarse one chose may not be quite the lowest. The cell's size wasn't tested. Relaxation volumes come from the coarse mesh, and were up to 12% off for five interstitials, and probably about 20% for copper's vacancy, though one doubtful test gave 50%. A hop that seemed to lie well under the highest had only one single point, which can miss its top.", "host": {"name": "Ru₂Al₃", "structure": "Os₂Al₃ type", "space_group": "I4/mmm (139)", "r²SCAN lattice constants, Å": [3.077, 3.077, 14.277], "r²SCAN bulk modulus, under a uniform stretch with no relaxation, GPa": 199, "supercell": "125 sites, about 13 Å or more from their images", "formation energy, eV per atom": {"r²SCAN": -0.78, "r²SCAN+rVV10": -0.76, "PBEsol": -0.67, "RPBE": -0.68}, "r²SCAN mean Bader charges, e": {"Ru": -2.85, "Al": 1.9}}, "traps": "In r²SCAN, the Al vacancy binds this guest by 4.70 eV. In r²SCAN, the Ru vacancy binds this guest by 3.28 eV. That vacancy isn't a plain one: with the guest a host atom takes another element's site. With vacancies in equilibrium, r²SCAN has at most about 10^-11 of the guests as interstitials at 400 °C. So a measured diffusivity would be that much lower, unless the guest moves faster with vacancies, which wasn't calculated. Such traps lower the effective diffusivity, but not the steady permeation by interstitials.", "values": {"migration barrier within the (0 0 1) plane, eV": {"static": {"r²SCAN": 2.35, "r²SCAN+rVV10": 2.36, "PBEsol": 2.23, "RPBE": 2.14}, "with zero-point energies": {"r²SCAN": 2.34, "r²SCAN+rVV10": 2.35, "PBEsol": 2.22, "RPBE": 2.12}}, "migration barrier in all three dimensions, eV": {"static": {"r²SCAN": 3.1, "r²SCAN+rVV10": 3.12, "PBEsol": 2.94, "RPBE": 2.78}, "with zero-point energies": {"r²SCAN": 3.08, "r²SCAN+rVV10": 3.1, "PBEsol": 2.92, "RPBE": 2.76}}, "agreement": "r²SCAN, r²SCAN+rVV10, PBEsol and RPBE put the lowest static barrier from 2.14 to 2.36 eV, a spread of 9% of r²SCAN's value.", "diffusivity in the fastest direction": {"direction, in r²SCAN at 400 °C": "within the (0 0 1) plane", "log₁₀ D, with D in m²/s": {"100 °C": {"r²SCAN": -38.2, "r²SCAN+rVV10": -38.3, "PBEsol": -36.5, "RPBE": -35.3}, "400 °C": {"r²SCAN": -24.0, "r²SCAN+rVV10": -24.1, "PBEsol": -23.1, "RPBE": -22.4}, "800 °C": {"r²SCAN": -17.4, "r²SCAN+rVV10": -17.5, "PBEsol": -16.9, "RPBE": -16.4}}, "activation energy at 400 °C, eV": {"r²SCAN": 2.35, "r²SCAN+rVV10": 2.36, "PBEsol": 2.23, "RPBE": 2.14}, "log₁₀ D₀ at 400 °C, with D₀ in m²/s": {"r²SCAN": -6.4, "r²SCAN+rVV10": -6.4, "PBEsol": -6.4, "RPBE": -6.4}}, "diffusivity in the slowest direction": {"direction, in r²SCAN at 400 °C": "along [0 0 1]", "log₁₀ D, with D in m²/s": {"100 °C": {"r²SCAN": -47.2, "r²SCAN+rVV10": -47.5, "PBEsol": -44.9, "RPBE": -42.8}, "400 °C": {"r²SCAN": -28.6, "r²SCAN+rVV10": -28.7, "PBEsol": -27.3, "RPBE": -26.1}, "800 °C": {"r²SCAN": -20.0, "r²SCAN+rVV10": -20.1, "PBEsol": -19.2, "RPBE": -18.4}}, "activation energy at 400 °C, eV": {"r²SCAN": 3.08, "r²SCAN+rVV10": 3.11, "PBEsol": 2.92, "RPBE": 2.76}, "log₁₀ D₀ at 400 °C, with D₀ in m²/s": {"r²SCAN": -5.5, "r²SCAN+rVV10": -5.5, "PBEsol": -5.4, "RPBE": -5.5}}, "log₁₀ of the permeability in the fastest direction, in atoms m⁻¹ s⁻¹": {"under S₂": {"100 °C": {"r²SCAN": -37.9, "r²SCAN+rVV10": -36.0, "PBEsol": -29.5, "RPBE": -36.2}, "400 °C": {"r²SCAN": -13.5, "r²SCAN+rVV10": -12.5, "PBEsol": -8.9, "RPBE": -12.6}, "800 °C": {"r²SCAN": -2.2, "r²SCAN+rVV10": -1.5, "PBEsol": 0.7, "RPBE": -1.6}}, "under H₂S and H₂": {"100 °C": {"r²SCAN": -45.8, "r²SCAN+rVV10": -43.9, "PBEsol": -39.5, "RPBE": -43.5}, "400 °C": {"r²SCAN": -16.9, "r²SCAN+rVV10": -15.8, "PBEsol": -13.4, "RPBE": -15.6}, "800 °C": {"r²SCAN": -3.3, "r²SCAN+rVV10": -2.7, "PBEsol": -1.1, "RPBE": -2.5}}}}, "the lowest form, in r²SCAN": {"form": "The guest lies 1.54 Å from the nearest site, which is one of Al.", "guest's nearest atoms' distances, Å": {"Al": [2.14, 2.14], "Ru": [2.25, 2.25, 2.25, 2.25]}, "guest's Bader charge, e": -1.27, "guest's Bader volume, Å³": 14.6, "quanta of the guest's vibrations, meV": [52, 52, 54], "relaxation volume, Å³": 20.7, "strain energy of the fixed cell, eV": 0.16, "atoms around the guest (x y z from it, Å)": "Al 0.00 2.14 0.00; Al 0.00 -2.14 0.00; Ru -1.58 0.00 -1.60; Ru 1.58 0.00 -1.60; Ru -1.58 0.00 1.60; Ru 1.58 0.00 1.60; Al 0.00 1.62 -2.83; Al 0.00 -1.62 -2.83; Al 0.00 1.62 2.83; Al 0.00 -1.62 2.83; Al -3.09 1.60 0.00; Al 3.09 1.60 0.00; Al -3.09 -1.60 0.00; Al 3.09 -1.60 0.00"}, "the highest saddle for travel within the (0 0 1) plane, in r²SCAN": {"on a hop in which": "the guest moves 2.18 Å", "form": "The guest lies 1.18 Å from the nearest site, which is one of Al. Site with no atom of its own within 0.7 Å: Al (1.2 Å from the guest). An atom of Al (2.0 Å from the guest) lies off the sites, or shares one.", "guest's nearest atoms' distances, Å": {"Al": [2.02, 2.58, 2.58], "Ru": [2.1, 2.1]}, "guest's Bader charge, e": -1.19, "guest's Bader volume, Å³": 15.2, "quanta of the guest's vibrations across the path, meV": [60, 68], "relaxation volume, Å³": 22.4, "strain energy of the fixed cell, eV": 0.18, "atoms around the guest (x y z from it, Å)": "Al 1.43 1.43 0.00; Ru -0.79 -0.79 -1.79; Ru -0.79 -0.79 1.79; Al -2.44 0.86 0.00; Al 0.86 -2.44 0.00; Ru -0.69 2.32 -1.52; Ru 2.32 -0.69 -1.52; Ru -0.69 2.32 1.52; Ru 2.32 -0.69 1.52; Al 0.87 0.87 -2.87; Al 0.87 0.87 2.87; Al -2.32 -2.32 0.00"}, "the highest saddle for travel in all three dimensions, in r²SCAN": {"on a hop in which": "the guest moves 2.05 Å", "form": "The guest lies 1.52 Å from the nearest site, which is one of Al.", "guest's nearest atoms' distances, Å": {"Al": [2.08, 2.17], "Ru": [2.08, 2.14, 2.53]}, "guest's Bader charge, e": -1.34, "guest's Bader volume, Å³": 15.3, "quanta of the guest's vibrations across the path, meV": [52, 66], "relaxation volume, Å³": 24.0, "strain energy of the fixed cell, eV": 0.21, "atoms around the guest (x y z from it, Å)": "Al 0.22 1.01 -1.80; Ru -1.84 -0.94 0.25; Ru 1.96 -0.80 0.33; Al 0.33 1.04 1.88; Ru -1.34 2.13 0.25; Al 0.14 -2.34 1.45; Al 0.15 -2.41 -1.34; Ru 1.74 2.26 0.20; Ru -1.39 -0.79 -2.84; Al -3.00 0.80 -1.37; Ru 1.71 -0.79 -2.84; Al -1.45 -0.82 3.04"}, "path": {"about": "These hops can be repeated without end, with any steps between forms that differ by under 0.35 Å, which are taken to have no barrier and aren't listed. Energies here are r²SCAN's with the quicker settings, which can be 0.1 eV or more off, over form A, which is the lowest. A form with no energy wasn't fully relaxed in DFT, and its shape may be a learned potential's.", "forms": {"A": {"energy, eV": 0.0, "form": "The guest lies 1.54 Å from the nearest site, which is one of Al.", "guest's nearest atoms' distances, Å": {"Al": [2.14, 2.14], "Ru": [2.25, 2.25, 2.25, 2.25]}}}, "hops": [{"from": "A", "to": "A", "in which": "the guest moves 2.18 Å", "top, eV": 2.38}]}, "run_times": ["a perfect crystal, relaxed in r²SCAN in VASP, 4 runs (1 to 5 atoms): 50 to 1,360 s each on 32 vCPUs (AMD EPYC).", "a perfect crystal, relaxed in PBEsol in VASP, 3 runs (1 to 5 atoms): 27 to 375 s each on 32 vCPUs (AMD EPYC).", "a perfect crystal, relaxed in RPBE in VASP, 3 runs (1 to 5 atoms): 27 to 685 s each on 32 vCPUs (AMD EPYC).", "a perfect crystal, relaxed in r²SCAN+rVV10 in VASP, 3 runs (1 to 5 atoms): 52 to 811 s each on 32 vCPUs (AMD EPYC, Intel Xeon).", "a reference gas, relaxed in r²SCAN in VASP, with its vibrations, 3 runs (2 to 3 atoms): 197 to 384 s each on 16 vCPUs (AMD EPYC).", "a reference gas, relaxed in PBEsol in VASP, with its vibrations, 3 runs (2 to 3 atoms): 159 to 232 s each on 16 vCPUs (AMD EPYC).", "a reference gas, relaxed in RPBE in VASP, with its vibrations, 3 runs (2 to 3 atoms): 90 to 222 s each on 16 vCPUs (AMD EPYC, Intel Xeon).", "a reference gas, relaxed in r²SCAN+rVV10 in VASP, with its vibrations, 3 runs (2 to 3 atoms): 550 to 1,131 s each on 16 vCPUs (AMD EPYC, Intel Xeon).", "single points in r²SCAN and r²SCAN+rVV10 in VASP, with Bader charges by critic2, and r²SCAN's levels on the fine mesh, 5 runs (125 to 126 atoms): 3,162 to 6,713 s each on 32 vCPUs (AMD EPYC).", "a PBEsol single point in VASP, on the coarse mesh, 5 runs (125 to 126 atoms): 645 to 1,023 s each on 16 vCPUs (AMD EPYC, Intel Xeon).", "a RPBE single point in VASP, on the coarse mesh, 5 runs (125 to 126 atoms): 698 to 1,156 s each on 16 vCPUs (AMD EPYC).", "a search for forms and paths with the learned potential PET-MAD-S 1.6, which only proposes structures (126 atoms): 1,205 s on 8 vCPUs (AMD EPYC).", "a search for forms and paths with the learned potential PET-OMat-S 1.0, which only proposes structures (126 atoms): 915 s on 8 vCPUs (AMD EPYC).", "the choice of the next runs, with any further paths from the learned potential PET-MAD-S 1.6, 4 runs: 2 to 4 s each on 4 vCPUs (AMD EPYC).", "a r²SCAN single point in VASP, to screen a proposed structure, 18 runs (126 atoms): 371 to 1,118 s each on 16 vCPUs (AMD EPYC, Intel Xeon).", "a r²SCAN relaxation in VASP, with the guest's force constants (126 atoms): 2,901 s on 32 vCPUs (AMD EPYC).", "a r²SCAN search for a saddle in VASP, with the guest's force constants and a descent to its ends, 3 runs (126 atoms): 3,302 to 5,974 s each on 32 vCPUs (AMD EPYC).", "PBEsol single points in VASP, with and without spin, 2 runs (126 atoms): 1,517 to 2,281 s each on 16 vCPUs (AMD EPYC)."]}